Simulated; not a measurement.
{"material": "P-4m2 HgCdTe₂(001) [zincblende (100)] on P4/nmm ThOSe(001)", "family": "junctions of semiconductors and insulators", "design": {"substrate": "ThOSe", "film": "HgCdTe2", "fit": 1}, "method": "One abrupt interface between two stoichiometric slabs in vacuum, at 0 K, with the film strained to the substrate. Indices are on the axes of each space group's standard setting. Each crystal was relaxed beforehand in r²SCAN+rVV10 in VASP. The learned potential PET-MAD ranked its faces and endings, and with D3 chose the arrangement, and but for magnetic metals and some other magnets set the film's thinning and inner displacements and each slab's far face, which DFT holds as they are. r²SCAN+rVV10 in our DFT code (PAW, 480 eV, dipole correction) relaxed up to 6 Å on each side of the interface, and the same atoms of each slab alone, for up to three pairs of endings. The values are those of the pair with the highest work of separation less the cost of its two cuts, which is the potential's less what the bare slabs gain in DFT. Band edges are those of the unstrained bulk crystals in HSE06, plus any spin–orbit shift from r²SCAN in VASP, lined up by the atoms' potentials in each slab's middle, and followed to the interface along any field there.", "check_against_measurements": {"summary": "The valence offsets were compared with published measurements on 103 pairs, whatever face was measured, and the conduction offsets on 40, many of them derived from measured gaps. They were 0.91 and 0.93 eV off (root mean square). Half of the valence offsets were within 0.38 eV, but 19 missed by over 1 eV, and the worst by 3.9 eV. Sorted afterwards, those with a face that is said to be made neutral by a partly filled plane, or with a warning of a field, did no better than predicting no change, and those with a gap of over 6 eV were about 1.2 eV off. The work and the dipole are unchecked. About a fifth of the library was added after this comparison: most of its magnets, ordered alloys and semimetals, every crystal of over 24 atoms, and those with Pr, Nd or a noble gas.", "properties": {"valence offset": {"bar": "missed, with a mean error in a change of 0.92 eV, against a bar of 0.35 and 1.76 for predicting no change", "least_change_taken_as_resolved": "0.95 eV"}, "conduction offset": {"bar": "missed, with a mean error in a change of 0.70 eV, against a bar of 0.35 and 1.42 for predicting no change", "least_change_taken_as_resolved": "0.95 eV"}}}, "warnings": ["Spin–orbit coupling may close or invert HgCdTe₂'s gap, which these edges don't allow for, so they may be out by a few tenths of an eV.", "Under this face, HgCdTe₂'s ordered cell has planes with unlike shares of Hg and Cd, where a random alloy's are alike. So its bare levels and the values belong to this ordering and ending, and needn't be the alloy's.", "HgCdTe₂ is a small ordered cell, which stands for a crystal whose mixed atoms are usually disordered. Its gap and band edges may differ from a random one's by a few tenths of an eV.", "Nothing tests how far the two crystals would react in time, or whether this interface could be grown. Other faces, endings or oxygen contents can give very different values."], "caution": "Some of these results are doubtful; see the notes after them.", "substrate": {"formula": "ThOSe", "space_group": "P4/nmm", "lattice_lengths_A": [4.03, 4.03, 7.042], "face": "(001)", "cells_in_the_ending": 1, "outer_planes_before_relaxing": "Se, Th at 1.2 Å, O₂ at 2.5 Å", "on_the_relaxed_bare_face": "each element's outermost atom lies at a depth of 0.0 Å for Se, 1.3 Å for Th and 2.6 Å for O", "hse06_gap_eV": 1.31, "r2scan_rvv10_gap_without_spin_orbit_coupling_eV": 1.17, "spin_orbit_coupling_included": true, "bare_ionisation_energy_eV": 6.3, "bare_electron_affinity_eV": 4.99}, "film": {"formula": "HgCdTe2", "space_group": "P-4m2", "lattice_lengths_A": [4.609, 4.609, 6.555], "face": "(001)", "cells_in_the_ending": 2, "outer_planes_before_relaxing": "Hg, Te₂ at 1.6 Å", "on_the_relaxed_bare_face": "each element's outermost atom lies at a depth of 0.0 Å for Hg, 0.1 Å for Te and 1.9 Å for Cd", "note": "The lattice lengths are the unstrained crystal's, and the bare levels the strained film's.", "hse06_gap_eV": 0.43, "r2scan_rvv10_gap_without_spin_orbit_coupling_eV": 0.29, "spin_orbit_coupling_included": true, "bare_ionisation_energy_eV": 4.99, "bare_electron_affinity_eV": 4.56}, "fit": "4 cells of HgCdTe₂(001) on 5 of ThOSe(001), with [010] along [120], in 81.2 Å² and 184 atoms; the film is strained by −2.2% and −2.2% in the plane and +3.3% along its normal", "values": {"valence_offset_eV": 1.28, "conduction_offset_eV": 0.4, "work_of_separation_J_per_m2": 0.25, "shortest_distance_across_A": 3.42, "interface_dipole_eV": -0.03, "alignment": "staggered (type II), with the lower conduction edge in ThOSe and the higher valence edge in HgCdTe₂"}, "standard_errors": {"valence_offset_eV": 0.2, "conduction_offset_eV": 0.2, "interface_dipole_eV": 0.2}, "definitions": {"valence_offset_eV": "The film's valence edge less the substrate's.", "conduction_offset_eV": "The film's conduction edge less the substrate's.", "work_of_separation_J_per_m2": "The energy to part the interface into two relaxed slabs, with the film still strained.", "shortest_distance_across_A": "The shortest distance between an atom of the substrate and one of the film.", "interface_dipole_eV": "How far joining raises the film's levels against the substrate's, from where a common vacuum level puts them.", "standard_errors": "Rough allowances for tied endings, a field in a slab, charge in r²SCAN's bands or a semimetal's gap on the k-mesh. They aren't statistical, and leave out the method's own error."}, "search": ["the learned potential PET-MAD, with D3's dispersion, relaxed 32 placings, and has a work of separation of 0.24 J/m² for this one", "ThOSe ends, before relaxing and in one cell of its face, in Se, Th at 1.2 Å, O₂ at 2.5 Å", "HgCdTe₂(001) is made neutral by a partly filled outer plane, and ends, before relaxing and in 2 cells of its face, in Hg, Te₂ at 1.6 Å", "HgCdTe₂'s indices are on its ordered cell's axes, and its (001) is the (100) face of its parent zincblende"], "other_endings": [], "bonding": "shortest distance across 3.42 Å (Hg–Se, the film's atom first); contacts within 1.17 times their covalent radii and 0.7 Å of both atoms' shortest: none", "structure": {"cell_A": [[4.03, 8.06, 0.0], [-8.06, 4.03, 0.0], [0.0, 0.0, 67.2]], "symbols": "Se Th O O Th Se Se Th O O Th Se Se Th O O Th Se Se Th O O Th Se Se Th O O Th Se Se Th O O Th Se Se Th O O Th Se Se Th O O Th Se Se Th O O Th Se Se Th O O Th Se Se Th O O Th Se Se Th O O Th Se Se Th O O Th Se Se Th O O Th Se Se Th O O Th Se Se Th O O Th Se Se Th O O Th Se Se Th O O Th Se Se Th O O Th Se Se Th O O Th Se Hg Te Te Cd Cd Te Te Hg Hg Te Te Cd Cd Te Te Hg Hg Te Te Cd Cd Te Te Hg Hg Te Te Cd Cd Te Te Hg Hg Te Te Cd Cd Te Te Hg Hg Te Te Cd Cd Te Te Hg Hg Te Te Cd Cd Te Te Hg Hg Te Te Cd Cd Te Te Hg", "substrate_atoms": 120, "positions_from_the_learned_potential_A": [[-2.02, 4.03, 6.8], [-4.03, 6.04, 8.08], [-4.03, 4.03, 9.38], [-2.01, 6.05, 9.38], [-2.02, 4.03, 10.7], [-4.03, 6.05, 11.91], [-2.02, 4.03, 13.85], [-4.03, 6.05, 15.07], [-4.03, 4.03, 16.4], [-2.02, 6.05, 16.4], [-2.02, 4.03, 17.73], [-4.03, 6.05, 18.95], [-2.02, 4.03, 20.89], [-4.03, 6.05, 22.11], [-4.03, 4.03, 23.44], [-2.02, 6.05, 23.44], [-2.02, 4.03, 24.77], [-4.03, 6.05, 25.99], [-2.02, 4.03, 27.93], [-4.04, 6.04, 29.14], [-4.03, 4.02, 30.45], [-2.01, 6.04, 30.44], [-2.02, 4.04, 31.74], [-4.01, 6.02, 33.0], [-2.02, 8.06, 6.8], [-4.03, 10.07, 8.08], [-4.03, 8.06, 9.38], [-2.01, 10.08, 9.38], [-2.02, 8.06, 10.7], [-4.03, 10.08, 11.91], [-2.02, 8.06, 13.85], [-4.03, 10.08, 15.07], [-4.03, 8.06, 16.4], [-2.02, 10.08, 16.4], [-2.02, 8.06, 17.73], [-4.03, 10.08, 18.95], [-2.02, 8.06, 20.89], [-4.03, 10.08, 22.11], [-4.03, 8.06, 23.44], [-2.02, 10.08, 23.44], [-2.02, 8.06, 24.77], [-4.03, 10.08, 25.99], [-2.02, 8.06, 27.93], [-4.03, 10.08, 29.14], [-4.03, 8.06, 30.45], [-2.02, 10.08, 30.47], [-2.01, 8.05, 31.74], [-4.05, 10.04, 33.09], [-6.05, 4.03, 6.8], [-0.0, 2.01, 8.08], [-8.06, 4.03, 9.38], [-6.04, 6.05, 9.38], [-6.05, 4.03, 10.7], [0.0, 2.02, 11.91], [-6.05, 4.03, 13.85], [0.0, 2.02, 15.07], [0.0, 0.0, 16.4], [-6.05, 6.05, 16.4], [-6.05, 4.03, 17.73], [0.0, 2.02, 18.95], [-6.05, 4.03, 20.89], [0.0, 2.02, 22.11], [0.0, 0.0, 23.44], [-6.05, 6.05, 23.44], [-6.05, 4.03, 24.77], [0.0, 2.02, 25.99], [-6.05, 4.03, 27.93], [-0.0, 2.01, 29.14], [-4.03, 12.09, 30.5], [-6.05, 6.04, 30.47], [-6.03, 4.03, 31.79], [0.02, 2.05, 33.09], [2.01, 4.03, 6.8], [-0.0, 6.04, 8.08], [0.0, 4.03, 9.38], [2.02, 6.05, 9.38], [2.02, 4.03, 10.7], [-0.0, 6.05, 11.91], [2.02, 4.03, 13.85], [-0.0, 6.05, 15.07], [0.0, 4.03, 16.4], [2.02, 6.05, 16.4], [2.02, 4.03, 17.73], [-0.0, 6.05, 18.95], [2.02, 4.03, 20.89], [-0.0, 6.05, 22.11], [0.0, 4.03, 23.44], [2.02, 6.05, 23.44], [2.02, 4.03, 24.77], [-0.0, 6.05, 25.99], [2.02, 4.03, 27.93], [0.01, 6.05, 29.14], [0.01, 4.02, 30.46], [2.02, 6.05, 30.47], [-6.04, 8.06, 31.75], [-0.02, 6.06, 33.0], [2.01, 8.06, 6.8], [-0.0, 10.07, 8.08], [0.0, 8.06, 9.38], [-2.01, 2.02, 9.38], [2.02, 8.06, 10.7], [-4.03, 2.02, 11.91], [2.02, 8.06, 13.85], [-4.03, 2.02, 15.07], [0.0, 8.06, 16.4], [-2.02, 2.02, 16.4], [2.02, 8.06, 17.73], [-4.03, 2.02, 18.95], [2.02, 8.06, 20.89], [-4.03, 2.02, 22.11], [0.0, 8.06, 23.44], [-2.02, 2.02, 23.44], [2.02, 8.06, 24.77], [-4.03, 2.02, 25.99], [2.02, 8.06, 27.93], [-0.0, 10.07, 29.14], [0.01, 8.07, 30.45], [-2.01, 2.01, 30.47], [2.0, 8.06, 31.79], [-0.0, 10.08, 33.06], [0.95, 7.05, 60.4], [-1.4, 8.24, 60.27], [-4.75, 9.91, 60.28], [1.97, 4.04, 58.53], [-2.06, 6.05, 58.53], [-4.09, 7.04, 56.85], [-2.06, 11.09, 56.85], [0.96, 7.05, 55.15], [-3.07, 9.07, 55.15], [-1.06, 8.06, 53.45], [2.97, 6.04, 53.45], [1.97, 4.03, 51.76], [-2.06, 6.04, 51.76], [-4.08, 7.05, 50.08], [-2.06, 11.08, 50.08], [0.96, 7.05, 48.38], [-3.07, 9.07, 48.38], [-1.06, 8.06, 46.68], [2.97, 6.04, 46.68], [1.97, 4.03, 44.99], [-2.06, 6.04, 44.99], [-4.08, 7.05, 43.31], [-2.06, 11.08, 43.31], [0.96, 7.05, 41.61], [-3.07, 9.07, 41.61], [-1.05, 8.11, 39.91], [3.01, 6.1, 39.93], [1.95, 4.04, 38.36], [-2.08, 6.04, 38.31], [-4.26, 6.8, 36.63], [-5.91, 3.43, 36.38], [-3.11, 9.15, 36.24], [-5.1, 5.04, 60.4], [0.61, 2.19, 60.27], [-2.73, 3.87, 60.28], [-0.05, 10.09, 58.53], [3.98, 8.06, 58.53], [1.96, 9.06, 56.85], [-0.04, 5.05, 56.85], [-5.09, 5.04, 55.15], [-1.06, 3.02, 55.15], [0.96, 2.01, 53.45], [-3.07, 4.03, 53.45], [-0.05, 10.07, 51.76], [3.98, 8.06, 51.76], [1.97, 9.07, 50.08], [-0.05, 5.04, 50.08], [-5.09, 5.04, 48.38], [-1.06, 3.02, 48.38], [0.96, 2.01, 46.68], [-3.07, 4.03, 46.68], [-0.05, 10.07, 44.99], [3.98, 8.06, 44.99], [1.97, 9.07, 43.31], [-0.05, 5.04, 43.31], [-5.09, 5.04, 41.61], [-1.06, 3.02, 41.61], [0.92, 1.97, 39.93], [-3.09, 3.97, 39.91], [-0.05, 10.07, 38.1], [3.98, 8.06, 38.13], [1.79, 8.67, 36.38], [0.1, 5.32, 36.63], [-1.02, 2.96, 36.22]], "relaxed_positions_A": [[-2.02, 4.03, 6.8], [-4.03, 6.04, 8.08], [-4.03, 4.03, 9.38], [-2.01, 6.05, 9.38], [-2.02, 4.03, 10.7], [-4.03, 6.05, 11.91], [-2.02, 4.03, 13.85], [-4.03, 6.05, 15.07], [-4.03, 4.03, 16.4], [-2.02, 6.05, 16.4], [-2.02, 4.03, 17.73], [-4.03, 6.05, 18.95], [-2.02, 4.03, 20.89], [-4.03, 6.05, 22.11], [-4.03, 4.03, 23.44], [-2.02, 6.05, 23.44], [-2.02, 4.03, 24.77], [-4.03, 6.05, 25.99], [-2.02, 4.03, 27.93], [-4.03, 6.04, 29.15], [-4.04, 4.02, 30.46], [-2.01, 6.05, 30.44], [-2.02, 4.03, 31.77], [-4.01, 6.02, 33.04], [-2.02, 8.06, 6.8], [-4.03, 10.07, 8.08], [-4.03, 8.06, 9.38], [-2.01, 10.08, 9.38], [-2.02, 8.06, 10.7], [-4.03, 10.08, 11.91], [-2.02, 8.06, 13.85], [-4.03, 10.08, 15.07], [-4.03, 8.06, 16.4], [-2.02, 10.08, 16.4], [-2.02, 8.06, 17.73], [-4.03, 10.08, 18.95], [-2.02, 8.06, 20.89], [-4.03, 10.08, 22.11], [-4.03, 8.06, 23.44], [-2.02, 10.08, 23.44], [-2.02, 8.06, 24.77], [-4.03, 10.08, 25.99], [-2.02, 8.06, 27.93], [-4.03, 10.08, 29.15], [-4.03, 8.07, 30.46], [-2.03, 10.08, 30.48], [-2.01, 8.06, 31.77], [-4.05, 10.04, 33.12], [-6.05, 4.03, 6.8], [-0.0, 2.01, 8.08], [-8.06, 4.03, 9.38], [-6.04, 6.05, 9.38], [-6.05, 4.03, 10.7], [0.0, 2.02, 11.91], [-6.05, 4.03, 13.85], [0.0, 2.02, 15.07], [0.0, 0.0, 16.4], [-6.05, 6.05, 16.4], [-6.05, 4.03, 17.73], [0.0, 2.02, 18.95], [-6.05, 4.03, 20.89], [0.0, 2.02, 22.11], [0.0, 0.0, 23.44], [-6.05, 6.05, 23.44], [-6.05, 4.03, 24.77], [0.0, 2.02, 25.99], [-6.05, 4.03, 27.93], [0.0, 2.01, 29.15], [-4.03, 12.09, 30.5], [-6.05, 6.04, 30.47], [-6.04, 4.03, 31.81], [0.02, 2.05, 33.13], [2.01, 4.03, 6.8], [-0.0, 6.04, 8.08], [0.0, 4.03, 9.38], [2.02, 6.05, 9.38], [2.02, 4.03, 10.7], [0.0, 6.05, 11.91], [2.02, 4.03, 13.85], [0.0, 6.05, 15.07], [0.0, 4.03, 16.4], [2.02, 6.05, 16.4], [2.02, 4.03, 17.73], [0.0, 6.05, 18.95], [2.02, 4.03, 20.89], [0.0, 6.05, 22.11], [0.0, 4.03, 23.44], [2.02, 6.05, 23.44], [2.02, 4.03, 24.77], [0.0, 6.05, 25.99], [2.02, 4.03, 27.93], [0.0, 6.05, 29.15], [0.0, 4.02, 30.47], [2.02, 6.05, 30.47], [-6.05, 8.06, 31.78], [-0.02, 6.07, 33.03], [2.01, 8.06, 6.8], [-0.0, 10.07, 8.08], [0.0, 8.06, 9.38], [-2.01, 2.02, 9.38], [2.02, 8.06, 10.7], [-4.03, 2.02, 11.91], [2.02, 8.06, 13.85], [-4.03, 2.02, 15.07], [0.0, 8.06, 16.4], [-2.02, 2.02, 16.4], [2.02, 8.06, 17.73], [-4.03, 2.02, 18.95], [2.02, 8.06, 20.89], [-4.03, 2.02, 22.11], [0.0, 8.06, 23.44], [-2.02, 2.02, 23.44], [2.02, 8.06, 24.77], [-4.03, 2.02, 25.99], [2.02, 8.06, 27.93], [-0.0, 10.08, 29.15], [0.01, 8.07, 30.46], [-2.01, 2.01, 30.48], [2.01, 8.06, 31.81], [-0.0, 10.08, 33.09], [0.95, 7.05, 60.42], [-1.4, 8.24, 60.29], [-4.75, 9.92, 60.3], [1.97, 4.04, 58.55], [-2.06, 6.05, 58.55], [-4.09, 7.05, 56.87], [-2.06, 11.1, 56.87], [0.96, 7.06, 55.17], [-3.07, 9.07, 55.17], [-1.06, 8.06, 53.47], [2.97, 6.05, 53.47], [1.97, 4.03, 51.78], [-2.06, 6.05, 51.78], [-4.08, 7.06, 50.1], [-2.06, 11.09, 50.1], [0.96, 7.06, 48.4], [-3.07, 9.07, 48.4], [-1.06, 8.06, 46.7], [2.97, 6.05, 46.7], [1.97, 4.03, 45.02], [-2.06, 6.05, 45.02], [-4.08, 7.06, 43.33], [-2.06, 11.09, 43.33], [0.96, 7.06, 41.63], [-3.07, 9.07, 41.63], [-1.06, 8.11, 39.94], [3.01, 6.09, 39.96], [1.96, 4.04, 38.38], [-2.07, 6.05, 38.33], [-4.25, 6.78, 36.64], [-5.89, 3.46, 36.45], [-3.1, 9.16, 36.29], [-5.1, 5.04, 60.42], [0.61, 2.2, 60.29], [-2.73, 3.87, 60.3], [-0.05, 10.09, 58.55], [3.98, 8.07, 58.55], [1.96, 9.06, 56.87], [-0.04, 5.05, 56.87], [-5.09, 5.04, 55.17], [-1.06, 3.03, 55.17], [0.96, 2.02, 53.47], [-3.07, 4.03, 53.47], [-0.05, 10.08, 51.78], [3.98, 8.06, 51.78], [1.97, 9.07, 50.1], [-0.05, 5.04, 50.1], [-5.09, 5.04, 48.4], [-1.06, 3.03, 48.4], [0.96, 2.02, 46.7], [-3.07, 4.03, 46.7], [-0.05, 10.08, 45.02], [3.98, 8.06, 45.02], [1.97, 9.07, 43.33], [-0.05, 5.04, 43.33], [-5.09, 5.04, 41.63], [-1.06, 3.03, 41.63], [0.92, 1.98, 39.96], [-3.08, 3.98, 39.94], [-0.04, 10.07, 38.15], [3.99, 8.06, 38.18], [1.78, 8.63, 36.45], [0.11, 5.32, 36.64], [-1.02, 2.94, 36.28]], "largest_force_eV_per_A": 0.011}, "notes_on_the_results": {"warnings": ["HgCdTe₂'s bare levels, and so the dipole, are those of its partly filled plane, and may be far from a real surface's. So may the line-up, where the crystals hardly bond.", "In r²SCAN's narrower gaps the two crystals' bands overlap, so charge that passes between them may make the offsets too small.", "The joined cell has rearranged, moving an atom of Hg in HgCdTe₂ by 1.4 Å, and another search could end elsewhere.", "Alone, the slab of HgCdTe₂ has rearranged, moving an atom of Hg by 1.5 Å, much as in the joined cell. Its bare levels are that slab's, and the work is measured against it."]}, "run_times": ["structure search with the learned potential PET-MAD and D3 (184 atoms): 254 s on 16 vCPUs (AMD EPYC).", "r²SCAN+rVV10 potentials and edges of a bulk crystal in our DFT code, 2 runs (4 to 6 atoms): 4 to 6 s each on 16 vCPUs (AMD EPYC).", "HSE06 band edges of a bulk crystal in our DFT code, 2 runs (4 to 6 atoms): 8 to 9 s each on 16 vCPUs (AMD EPYC).", "r²SCAN+rVV10 relaxation of a slab in our DFT code, 3 runs (64 to 184 atoms): 110 to 877 s each on 16 vCPUs (Intel Xeon).", "r²SCAN+rVV10 single point of a slab in our DFT code (184 atoms): 691 s on 60 vCPUs (Intel Xeon).", "r²SCAN+rVV10 single point of a slab in our DFT code, 2 runs (64 to 120 atoms): 172 to 273 s each on 16 vCPUs (Intel Xeon)."]}